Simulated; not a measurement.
{"material": "I-42d CuAlTe₂(110) on F-43m CdSe(110)", "family": "junctions of semiconductors and insulators", "design": {"substrate": "CdSe F-43m", "film": "CuAlTe2", "fit": 1}, "method": "One abrupt interface between two stoichiometric slabs in vacuum, at 0 K, with the film strained to the substrate. Each crystal was relaxed beforehand in r²SCAN+rVV10 in VASP. The learned potential PET-MAD ranked its faces and endings, and with D3 chose the arrangement, and but for a ferromagnet set the film's thinning and inner displacements and each slab's far face, which DFT holds as they are. r²SCAN+rVV10 in our DFT code (PAW, 480 eV, dipole correction) relaxed up to 6 Å on each side of the interface, and the same atoms of each slab alone, for up to three pairs of endings. The values are those of the pair with the highest work of separation less what its two cuts cost in the potential. Band edges are those of the unstrained bulk crystals in HSE06, plus any spin–orbit shift from r²SCAN in VASP, lined up by the atoms' potentials in each slab's middle, and followed to the interface along any field there.", "check_against_measurements": {"summary": "The valence offsets were compared with published measurements on 103 pairs, whatever face was measured, and the conduction offsets on 40, many of them derived from measured gaps. They were 0.91 and 0.93 eV off (root mean square). Half of the valence offsets were within 0.38 eV, but 19 missed by over 1 eV, and the worst by 3.9 eV. Sorted afterwards, those with a face that is said to be made neutral by a partly filled plane, or with a warning of a field, did no better than predicting no change, and those with a gap of over 6 eV were about 1.2 eV off. The work and the dipole are unchecked. About a fifth of the library was added after this comparison: most of its magnets, ordered alloys and semimetals, every crystal of over 24 atoms, and those with Pr, Nd or a noble gas.", "properties": {"valence offset": {"bar": "missed, with a mean error in a change of 0.92 eV, against a bar of 0.35 and 1.76 for predicting no change", "least_change_taken_as_resolved": "0.95 eV"}, "conduction offset": {"bar": "missed, with a mean error in a change of 0.70 eV, against a bar of 0.35 and 1.42 for predicting no change", "least_change_taken_as_resolved": "0.95 eV"}}}, "known_limit": "Our DFT code often warns that a k-mesh, which is shifted off Γ, lacks the crystal's symmetry. For 107 bulk crystals with that warning, the HSE06 gaps were within 0.1 eV of VASP's. Its effect on the slabs is untested.", "warnings": ["Nothing tests whether the two crystals would react, or whether this interface could be grown. Other faces, endings or oxygen contents can give very different values."], "caution": "Some of these results are doubtful; see the notes after them.", "substrate": {"formula": "CdSe", "space_group": "F-43m", "lattice_lengths_A": [6.111, 6.111, 6.111], "face": "(110)", "cells_in_the_ending": 1, "outer_planes_before_relaxing": "CdSe, CdSe at 2.2 Å", "hse06_gap_eV": 1.39, "spin_orbit_coupling_included": true, "bare_ionisation_energy_eV": 6.18, "bare_electron_affinity_eV": 4.79}, "film": {"formula": "CuAlTe2", "space_group": "I-42d", "lattice_lengths_A": [6.017, 6.017, 11.96], "face": "(110)", "cells_in_the_ending": 1, "outer_planes_before_relaxing": "CuAlTe₂, CuAlTe₂ at 2.2 Å", "hse06_gap_eV": 2.11, "spin_orbit_coupling_included": true, "bare_ionisation_energy_eV": 5.37, "bare_electron_affinity_eV": 3.26}, "fit": "1 cell of CuAlTe₂(110) on 2 of CdSe(110), with [1-1-1] along [1-1-2], in 52.8 Å² and 80 atoms; the film is strained by +2.2% and +1.6% in the plane and −1.4% along its normal", "values": {"valence_offset_eV": 0.88, "conduction_offset_eV": 1.6, "work_of_separation_J_per_m2": 1.0, "shortest_distance_across_A": 2.4, "interface_dipole_eV": 0.07, "alignment": "staggered (type II), with the lower conduction edge in CdSe and the higher valence edge in CuAlTe₂"}, "standard_errors": {"valence_offset_eV": 0.2, "conduction_offset_eV": 0.2}, "definitions": {"valence_offset_eV": "The film's valence edge less the substrate's.", "conduction_offset_eV": "The film's conduction edge less the substrate's.", "work_of_separation_J_per_m2": "The energy to part the interface into two relaxed slabs, with the film still strained.", "shortest_distance_across_A": "The shortest distance between an atom of the substrate and one of the film.", "interface_dipole_eV": "How far joining raises the film's levels against the substrate's, from where a common vacuum level puts them.", "standard_errors": "Rough allowances for tied endings, a field in a slab or charge in r²SCAN's bands. They aren't statistical, and leave out the method's own error."}, "search": ["the learned potential PET-MAD, with D3's dispersion, relaxed 32 placings, and has a work of separation of 1.01 J/m² for this one", "CdSe ends, before relaxing and in one cell of its face, in CdSe, CdSe at 2.2 Å", "CuAlTe₂ ends, before relaxing and in one cell of its face, in CuAlTe₂, CuAlTe₂ at 2.2 Å"], "other_endings": [], "bonding": "shortest distance across 2.40 Å (Cu–Se, the film's atom first); contacts within 1.17 times their covalent radii and 0.7 Å of both atoms' shortest: Cu–Se 1.9 per nm² at 2.40 Å, Al–Se 1.9 per nm² at 2.42 Å, Te–Cd 3.8 per nm² at 2.78–2.86 Å", "structure": {"cell_A": [[4.321, 6.111, 0.0], [-4.321, 6.111, 0.0], [0.0, 0.0, 56.0]], "symbols": "Cd Se Cd Se Cd Se Cd Se Cd Se Cd Se Cd Se Cd Se Cd Se Cd Se Cd Se Cd Se Cd Se Cd Se Cd Se Cd Se Cd Se Cd Se Cd Se Cd Se Cd Se Cd Se Te Cu Al Te Te Cu Al Te Te Cu Al Te Te Cu Al Te Te Cu Al Te Te Cu Al Te Te Cu Al Te Te Cu Al Te Te Cu Al Te", "substrate_atoms": 44, "positions_from_the_learned_potential_A": [[0.0, 0.48, 8.27], [-2.15, 7.8, 7.53], [2.17, 3.07, 9.76], [0.0, 4.6, 9.93], [0.01, 0.04, 12.09], [-2.16, 7.68, 12.0], [-2.16, 9.17, 14.19], [-0.0, 4.58, 14.19], [0.0, 0.0, 16.35], [-2.16, 7.64, 16.35], [2.16, 3.06, 18.51], [-0.0, 4.58, 18.51], [-0.0, 0.0, 20.67], [-2.16, 7.64, 20.67], [-2.16, 9.17, 22.83], [0.0, 4.58, 22.83], [-0.0, 0.01, 24.96], [-2.17, 7.64, 25.0], [-2.17, 9.14, 27.16], [0.01, 4.6, 27.12], [-4.26, 6.16, 29.25], [-2.16, 7.69, 29.35], [0.0, 6.59, 8.27], [2.17, 7.8, 7.53], [-2.16, 3.07, 9.76], [0.0, 10.71, 9.93], [0.01, 6.15, 12.09], [2.16, 7.68, 12.0], [2.16, 9.17, 14.19], [0.0, 10.69, 14.19], [0.0, 6.11, 16.35], [2.16, 7.64, 16.35], [-2.16, 3.06, 18.51], [0.0, 10.69, 18.51], [-0.0, 6.11, 20.67], [2.16, 7.64, 20.67], [2.16, 9.17, 22.83], [0.0, 10.69, 22.83], [-0.0, 6.13, 24.96], [2.16, 7.66, 25.02], [-2.16, 3.12, 27.14], [-0.03, 10.71, 27.14], [-0.11, 6.07, 29.29], [2.12, 7.65, 29.35], [-0.1, 4.42, 48.17], [2.15, 3.32, 47.5], [-2.37, 3.37, 47.39], [-0.1, 10.49, 48.47], [-2.24, 7.35, 46.07], [0.12, 11.7, 46.22], [0.0, 5.93, 46.06], [2.26, 7.29, 46.04], [-0.02, 10.41, 43.98], [2.14, 8.93, 44.04], [-2.23, 8.93, 43.97], [-0.07, 4.35, 43.92], [2.09, 7.38, 41.91], [-0.05, 5.9, 41.88], [-0.04, 12.0, 41.87], [-2.17, 7.4, 41.83], [-0.01, 4.35, 39.82], [-2.21, 8.96, 39.76], [2.13, 8.94, 39.78], [-0.07, 10.44, 39.73], [-2.23, 7.38, 37.71], [-0.05, 12.01, 37.68], [-0.04, 5.89, 37.67], [2.15, 7.4, 37.63], [-0.0, 10.44, 35.63], [2.12, 8.95, 35.55], [-2.2, 8.95, 35.58], [-0.07, 4.33, 35.56], [2.1, 7.4, 33.48], [-0.04, 5.9, 33.51], [-0.03, 12.03, 33.51], [-2.15, 7.4, 33.45], [0.02, 4.35, 31.49], [-2.24, 8.94, 31.38], [2.21, 8.99, 31.36], [-0.06, 10.41, 31.43]], "relaxed_positions_A": [[0.0, 0.48, 8.27], [-2.15, 7.8, 7.53], [2.17, 3.07, 9.76], [0.0, 4.6, 9.93], [0.01, 0.04, 12.09], [-2.16, 7.68, 12.0], [-2.16, 9.17, 14.19], [0.0, 4.58, 14.19], [0.0, 0.0, 16.35], [-2.16, 7.64, 16.35], [2.16, 3.06, 18.51], [0.0, 4.58, 18.51], [0.0, 0.0, 20.67], [-2.16, 7.64, 20.67], [-2.16, 9.17, 22.83], [0.0, 4.58, 22.83], [-0.01, 0.02, 24.97], [-2.17, 7.65, 24.98], [-2.17, 9.15, 27.17], [0.01, 4.6, 27.1], [-4.26, 6.16, 29.27], [-2.16, 7.71, 29.35], [0.0, 6.59, 8.27], [2.17, 7.8, 7.53], [-2.16, 3.07, 9.76], [0.0, 10.71, 9.93], [0.01, 6.15, 12.09], [2.16, 7.68, 12.0], [2.16, 9.17, 14.19], [0.0, 10.69, 14.19], [0.0, 6.11, 16.35], [2.16, 7.64, 16.35], [-2.16, 3.06, 18.51], [0.0, 10.69, 18.51], [0.0, 6.11, 20.67], [2.16, 7.64, 20.67], [2.16, 9.17, 22.83], [0.0, 10.69, 22.83], [-0.0, 6.14, 24.96], [2.16, 7.66, 25.02], [-2.17, 3.12, 27.15], [-0.03, 10.72, 27.13], [-0.12, 6.07, 29.29], [2.12, 7.65, 29.34], [-0.09, 4.42, 48.18], [2.16, 3.32, 47.51], [-2.37, 3.37, 47.4], [-0.09, 10.49, 48.47], [-2.23, 7.35, 46.07], [0.12, 11.7, 46.23], [0.01, 5.93, 46.06], [2.27, 7.29, 46.04], [-0.01, 10.41, 43.99], [2.15, 8.93, 44.05], [-2.22, 8.93, 43.98], [-0.06, 4.35, 43.93], [2.1, 7.38, 41.92], [-0.04, 5.9, 41.88], [-0.03, 12.0, 41.87], [-2.16, 7.4, 41.83], [0.0, 4.34, 39.82], [-2.2, 8.96, 39.77], [2.13, 8.94, 39.78], [-0.06, 10.44, 39.74], [-2.22, 7.38, 37.72], [-0.04, 12.01, 37.69], [-0.03, 5.89, 37.68], [2.16, 7.4, 37.64], [0.0, 10.45, 35.63], [2.12, 8.94, 35.56], [-2.19, 8.94, 35.59], [-0.07, 4.33, 35.56], [2.08, 7.4, 33.47], [-0.04, 5.89, 33.52], [-0.03, 12.03, 33.52], [-2.14, 7.39, 33.45], [0.03, 4.36, 31.47], [-2.24, 8.93, 31.4], [2.22, 8.98, 31.36], [-0.06, 10.4, 31.42]], "largest_force_eV_per_A": 0.03}, "notes_on_the_results": {"warnings": ["In r²SCAN's narrower gaps the two crystals' bands overlap, so charge that passes between them may make the offsets too small."]}, "run_times": ["structure search with the learned potential PET-MAD and D3 (80 atoms): 144 s on 16 vCPUs (AMD EPYC).", "r²SCAN+rVV10 potentials and edges of a bulk crystal in our DFT code, 2 runs (2 to 8 atoms): 6 to 8 s each on 16 vCPUs (AMD EPYC, Intel Xeon).", "HSE06 band edges of a bulk crystal in our DFT code, 2 runs (2 to 8 atoms): 11 to 17 s each on 16 vCPUs (AMD EPYC, Intel Xeon).", "r²SCAN+rVV10 relaxation of a slab in our DFT code, 3 runs (36 to 80 atoms): 32 to 83 s each on 16 vCPUs (AMD EPYC, Intel Xeon).", "r²SCAN+rVV10 single point of a slab in our DFT code, 3 runs (36 to 80 atoms): 24 to 249 s each on 16 vCPUs (AMD EPYC, Intel Xeon)."]}